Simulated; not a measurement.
{"material": "Cmcm Zr₃AlN(001) on P-62m CaP(10-10)", "family": "metals on semiconductors and insulators", "design": {"substrate": "CaP", "film": "Zr3AlN", "fit": 1}, "method": "One abrupt interface between two stoichiometric slabs in vacuum, at 0 K, with the film strained to the substrate. Indices are on the axes of each space group's standard setting. Each crystal was relaxed beforehand in r²SCAN+rVV10 in VASP. The learned potential PET-MAD ranked its faces and endings, and with D3 chose the arrangement, and but for magnetic metals and some other magnets set the film's thinning and inner displacements and each slab's far face, which DFT holds as they are. r²SCAN+rVV10 in our DFT code (PAW, 480 eV, dipole correction) relaxed up to 6 Å on each side of the interface, and the same atoms of each slab alone, for up to three pairs of endings. The values are those of the pair with the highest work of separation less the cost of its two cuts, which is the potential's less what the bare slabs gain in DFT. Band edges are those of the unstrained bulk crystals in HSE06, plus any spin–orbit shift from r²SCAN in VASP, lined up by the atoms' potentials in each slab's middle, and followed to the interface along any field there.", "check_against_measurements": {"summary": "The barriers were compared with published measurements on 249 pairs, whatever face was measured and with a pair's two barriers related by its measured gap, and were 0.45 eV off for electrons and 0.53 for holes (root mean square), with the largest misses on wide gaps. Their differences between two substrates under one metal beat predicting none, though for electrons only narrowly without the gaps of over 5 eV, but those between two metals on one substrate didn't: they were 0.44 eV off against 0.38, though 70% of those measured at 0.2 eV or more had the right sign. The works were compared with those of 62 pairs, mostly from liquid drops on ceramics or glass and then raised by 28% (the median by which the solid metals' calculated surface energies exceed their liquids' measured surface tensions), and were 0.76 J/m² too high on average, most of all on nitrides, SiC and diamond, and their differences were worse than predicting none (1.04 against 0.54 J/m²). The dipole is unchecked. Where two metals' barriers were calculated to differ by 0.65 eV or more, the measured difference was typically a third of that, so a ranking of metals is the calculation's, and may not hold in real contacts. The 25 electron barriers that were calculated at 0.6 eV or less, with 1.5 eV or more for holes, were 0.5 eV too low on average. About a fifth of the library was added after this comparison: most of its magnets, ordered alloys and semimetals, every crystal of over 24 atoms, and those with Pr, Nd or a noble gas. Eleven electron barriers with those metals, seven of them Cr's, were then 0.77 eV off, or 0.43 without Cr on BN, which was 2.2 eV too low. Three more were stopped unfinished.", "properties": {"electron barrier": {"bar": "missed, with an error in a change of substrate of 0.63 eV, against a bar of 0.40 and 1.31 for predicting no change", "least_change_taken_as_resolved": "0.65 eV"}, "hole barrier": {"bar": "missed, with an error in a change of substrate of 0.80 eV, against a bar of 0.40 and 1.71 for predicting no change", "least_change_taken_as_resolved": "0.8 eV"}}, "failed": {"a barrier's change between two metals on one substrate": "an error of 0.44 eV, against a bar of 0.40 and 0.38 for predicting no change", "work of separation": "an error in a change of 1.04 J/m², against a bar of 0.45 and 0.54 for predicting no change"}}, "known_limit": "Against measurements of liquid metals on crystals with a gap, this method's works of separation did worse than predicting no change. They are those of ideal, clean faces, and can be many times the measured ones, above all on diamond, SiC and nitrides.", "warnings": ["Nothing tests how far the two crystals would react in time, or whether this interface could be grown. Other faces, endings or oxygen contents can give very different values."], "caution": "Some of these results are doubtful; see the notes after them.", "substrate": {"formula": "CaP", "space_group": "P-62m", "lattice_lengths_A": [7.626, 7.626, 5.704], "face": "(10-10)", "cells_in_the_ending": 1, "outer_planes_before_relaxing": "CaP₂, Ca at 0.3 Å, Ca₂P₂ at 2.4 Å", "on_the_relaxed_bare_face": "each element's outermost atom lies at a depth of 0.0 Å for Ca and 0.0 Å for P", "hse06_gap_eV": 1.03, "r2scan_rvv10_gap_without_spin_orbit_coupling_eV": 0.59, "spin_orbit_coupling_included": false, "bare_ionisation_energy_eV": 3.34, "bare_electron_affinity_eV": 2.31}, "film": {"formula": "Zr3AlN", "space_group": "Cmcm", "lattice_lengths_A": [3.361, 11.527, 8.983], "face": "(001)", "cells_in_the_ending": 1, "outer_planes_before_relaxing": "ZrAl, Zr at 1.9 Å, N at 2.2 Å, Zr at 2.6 Å", "on_the_relaxed_bare_face": "each element's outermost atom lies at a depth of 0.0 Å for Al, 0.2 Å for Zr and 2.4 Å for N", "note": "The lattice lengths are the unstrained crystal's, and the bare levels the strained film's.", "bare_work_function_eV": 3.92}, "fit": "7 cells of Zr₃AlN(001) on 3 of CaP(10-10), with [310] along [1-210], in 130.5 Å² and 249 atoms; the film is strained by −0.3% and −3.5% in the plane and +1.7% along its normal", "values": {"electron_barrier_eV": 0.16, "hole_barrier_eV": 0.87, "work_of_separation_J_per_m2": 1.95, "shortest_distance_across_A": 2.4, "interface_dipole_eV": 1.45}, "standard_errors": {"electron_barrier_eV": 0.2, "hole_barrier_eV": 0.2, "interface_dipole_eV": 0.2}, "definitions": {"electron_barrier_eV": "The substrate's conduction edge less the Fermi level.", "hole_barrier_eV": "The Fermi level less the substrate's valence edge.", "work_of_separation_J_per_m2": "The energy to part the interface into two relaxed slabs, with the film still strained.", "shortest_distance_across_A": "The shortest distance between an atom of the substrate and one of the film.", "interface_dipole_eV": "How far joining raises the film's levels against the substrate's, from where a common vacuum level puts them.", "standard_errors": "Rough allowances for tied endings, a field in a slab, charge in r²SCAN's bands or a semimetal's gap on the k-mesh. They aren't statistical, and leave out the method's own error."}, "search": ["the learned potential PET-MAD, with D3's dispersion, relaxed 32 placings of 2 pairs of endings, and has a work of separation of 2.06 J/m² for this one", "CaP ends, before relaxing and in one cell of its face, in CaP₂, Ca at 0.3 Å, Ca₂P₂ at 2.4 Å", "Zr₃AlN ends, before relaxing and in one cell of its face, in ZrAl, Zr at 1.9 Å, N at 2.2 Å, Zr at 2.6 Å"], "other_endings": ["in the same DFT with Zr₃AlN ending in Zr, N at 0.4 Å, Zr at 0.8 Å, ZrAl at 2.6 Å, which ranks 0.09 J/m² behind: electron barrier 0.18 eV, hole barrier 0.85 eV, dipole +1.10 eV and work of separation 1.86 J/m², with a bare work function of 3.60 eV for Zr₃AlN and N–Ca nearest across (its joined cell's furthest atom, of P, moved 0.83 Å; less sure, for charge in r²SCAN's own bands, states deep in a bare slab's gap and the start of a reaction or of mixing)"], "bonding": "shortest distance across 2.40 Å (Al–P, the film's atom first); contacts within 1.17 times their covalent radii and 0.7 Å of both atoms' shortest: Al–P 3.1 per nm² at 2.40–2.55 Å, Zr–P 8.4 per nm² at 2.60–3.06 Å, Al–Ca 6.1 per nm² at 2.86–3.41 Å, Zr–Ca 3.8 per nm² at 3.09–3.36 Å", "structure": {"cell_A": [[0.0, 7.626, 0.0], [-17.113, 0.0, 0.0], [0.0, 0.0, 51.2]], "symbols": "Ca P P Ca Ca Ca P P Ca P P Ca Ca P P Ca Ca Ca P P Ca P P Ca Ca P P Ca Ca Ca P P Ca P P Ca Ca P P Ca Ca Ca P P Ca P P Ca Ca P P Ca Ca Ca P P Ca P P Ca Ca P P Ca Ca Ca P P Ca P P Ca Ca P P Ca Ca Ca P P Ca P P Ca Ca P P Ca Ca Ca P P Ca P P Ca Ca P P Ca Ca Ca P P Ca P P Ca Ca P P Ca Ca Ca P P Ca P P Ca Ca P P Ca Ca Ca P P Ca P P Ca Ca P P Ca Ca Ca P P Ca P P Ca Zr N Zr Zr Al Zr N Zr Zr Al Zr N Zr Zr Al Zr N Zr Zr Al Zr N Zr Zr Al Zr N Zr Zr Al Zr N Zr Zr Al Zr N Zr Zr Al Zr N Zr Zr Al Zr N Zr Zr Al Zr N Zr Zr Al Zr N Zr Zr Al Zr N Zr Zr Al Zr N Zr Zr Al Zr N Zr Zr Al Zr N Zr Zr Al Zr N Zr Zr Al Zr N Zr Zr Al Zr N Zr Zr Al Zr N Zr Zr Al Zr N Zr Zr Al", "substrate_atoms": 144, "positions_from_the_learned_potential_A": [[-8.56, 5.47, 6.52], [-6.82, 7.57, 6.55], [-10.3, 7.57, 6.55], [-11.41, 2.43, 6.8], [-11.41, 6.14, 8.76], [-8.56, 1.05, 8.69], [-7.43, 3.79, 8.64], [-9.68, 3.79, 8.64], [-11.41, 2.62, 10.75], [-6.85, 0.0, 10.9], [-10.26, 0.0, 10.9], [-8.56, 5.18, 11.06], [-8.56, 1.36, 12.94], [-6.85, 3.81, 13.1], [-10.26, 3.81, 13.1], [-11.41, 6.45, 13.27], [-11.41, 2.35, 15.3], [-8.56, 4.9, 15.3], [-7.44, 7.63, 15.3], [-9.67, 7.63, 15.3], [-11.41, 6.45, 17.34], [-6.85, 3.81, 17.5], [-10.26, 3.81, 17.5], [-8.56, 1.36, 17.66], [-8.56, 5.18, 19.55], [-6.85, 7.63, 19.71], [-10.26, 7.63, 19.71], [-11.41, 2.64, 19.87], [-11.41, 6.16, 21.91], [-8.56, 1.09, 21.91], [-7.44, 3.81, 21.91], [-9.67, 3.81, 21.91], [-11.41, 2.64, 23.94], [-6.85, 0.0, 24.11], [-10.26, 0.0, 24.11], [-8.56, 5.18, 24.27], [-8.54, 1.34, 26.17], [-6.87, 3.76, 26.51], [-10.24, 3.81, 26.34], [-11.39, 6.43, 26.41], [-11.46, 2.34, 28.44], [-8.67, 4.93, 28.64], [-7.4, 7.56, 28.6], [-9.7, 7.59, 28.46], [-11.55, 6.6, 30.51], [-7.52, 4.44, 31.87], [-10.56, 3.76, 30.74], [-8.76, 1.5, 30.6], [-2.85, 5.47, 6.52], [-1.11, 7.57, 6.55], [-4.6, 7.57, 6.55], [-5.7, 2.43, 6.8], [-5.71, 6.14, 8.76], [-2.85, 1.05, 8.69], [-1.73, 3.79, 8.64], [-3.98, 3.79, 8.64], [-5.7, 2.62, 10.75], [-1.15, 0.0, 10.9], [-4.56, 0.0, 10.9], [-2.85, 5.18, 11.06], [-2.85, 1.36, 12.94], [-1.15, 3.81, 13.1], [-4.56, 3.81, 13.1], [-5.7, 6.45, 13.27], [-5.7, 2.35, 15.3], [-2.85, 4.9, 15.3], [-1.73, 7.63, 15.3], [-3.97, 7.63, 15.3], [-5.7, 6.45, 17.34], [-1.15, 3.81, 17.5], [-4.56, 3.81, 17.5], [-2.85, 1.36, 17.66], [-2.85, 5.18, 19.55], [-1.15, 7.63, 19.71], [-4.56, 7.63, 19.71], [-5.7, 2.64, 19.87], [-5.7, 6.16, 21.91], [-2.85, 1.09, 21.91], [-1.73, 3.81, 21.91], [-3.97, 3.81, 21.91], [-5.7, 2.64, 23.94], [-1.15, 0.0, 24.11], [-4.56, 0.0, 24.11], [-2.85, 5.18, 24.27], [-2.87, 1.35, 26.08], [-1.17, 3.79, 26.3], [-4.56, 3.75, 26.42], [-5.72, 6.39, 26.45], [-5.59, 2.21, 28.65], [-2.77, 4.81, 28.54], [-1.69, 7.58, 28.28], [-3.93, 7.48, 28.44], [-5.44, 6.16, 30.51], [-1.02, 3.83, 30.75], [-4.3, 3.25, 31.03], [-2.55, 1.13, 30.65], [-14.26, 5.47, 6.52], [-12.52, 7.57, 6.55], [-16.01, 7.57, 6.55], [-17.11, 2.43, 6.8], [-0.0, 6.14, 8.76], [-14.26, 1.05, 8.69], [-13.13, 3.79, 8.64], [-15.39, 3.79, 8.64], [-17.11, 2.62, 10.75], [-12.56, 0.0, 10.9], [-15.96, 0.0, 10.9], [-14.26, 5.18, 11.06], [-14.26, 1.36, 12.94], [-12.56, 3.81, 13.1], [-15.96, 3.81, 13.1], [0.0, 6.45, 13.27], [0.0, 2.35, 15.3], [-14.26, 4.9, 15.3], [-13.14, 7.63, 15.3], [-15.38, 7.63, 15.3], [0.0, 6.45, 17.34], [-12.56, 3.81, 17.5], [-15.96, 3.81, 17.5], [-14.26, 1.36, 17.66], [-14.26, 5.18, 19.55], [-12.56, 7.63, 19.71], [-15.96, 7.63, 19.71], [0.0, 2.64, 19.87], [0.0, 6.16, 21.91], [-14.26, 1.09, 21.91], [-13.14, 3.81, 21.91], [-15.38, 3.81, 21.91], [0.0, 2.64, 23.94], [-12.56, 0.0, 24.11], [-15.96, 0.0, 24.11], [-14.26, 5.18, 24.27], [-14.25, 1.41, 26.02], [-12.56, 3.82, 26.31], [-15.96, 3.81, 26.3], [-17.11, 6.4, 26.34], [-0.02, 2.38, 28.43], [-14.26, 4.98, 28.41], [-13.14, 0.01, 28.35], [-15.39, 0.03, 28.24], [-17.06, 6.54, 30.17], [-12.78, 3.92, 30.77], [-15.91, 4.03, 30.79], [-14.4, 1.59, 30.34], [-1.9, 5.29, 44.68], [-2.22, 3.15, 44.46], [-2.46, 0.93, 44.02], [-0.01, 5.64, 42.1], [-2.75, 6.36, 42.14], [-2.41, 0.87, 40.2], [-2.14, 3.07, 39.84], [-1.87, 5.27, 39.48], [-4.27, 0.54, 37.55], [-1.55, 7.44, 37.55], [-1.88, 5.29, 35.6], [-2.15, 3.1, 35.27], [-2.4, 0.91, 34.9], [-17.01, 5.37, 33.04], [-2.73, 6.48, 32.92], [-4.34, 3.11, 44.68], [-4.66, 0.97, 44.46], [-4.91, 6.37, 44.02], [-2.45, 3.46, 42.1], [-5.19, 4.18, 42.14], [-4.85, 6.32, 40.2], [-4.58, 0.89, 39.84], [-4.31, 3.09, 39.48], [-6.71, 5.97, 37.56], [-3.97, 5.26, 37.56], [-4.33, 3.13, 35.59], [-4.58, 0.93, 35.29], [-4.82, 6.35, 34.92], [-2.42, 3.52, 33.02], [-5.25, 4.25, 32.99], [-6.79, 0.93, 44.68], [-7.11, 6.42, 44.46], [-7.35, 4.19, 44.02], [-4.9, 1.28, 42.1], [-7.64, 2.01, 42.14], [-7.3, 4.14, 40.2], [-7.03, 6.34, 39.84], [-6.75, 0.91, 39.48], [-9.17, 3.79, 37.57], [-6.42, 3.1, 37.58], [-6.75, 0.94, 35.7], [-7.02, 6.38, 35.34], [-7.29, 4.16, 34.95], [-4.88, 1.3, 33.07], [-7.58, 2.05, 33.16], [-11.68, 4.2, 44.68], [-11.99, 2.06, 44.46], [-12.24, 7.46, 44.02], [-9.79, 4.55, 42.1], [-12.53, 5.27, 42.14], [-12.19, 7.41, 40.2], [-11.92, 1.98, 39.84], [-11.64, 4.18, 39.48], [-14.05, 7.05, 37.57], [-11.34, 6.33, 37.56], [-11.67, 4.16, 35.58], [-11.92, 1.97, 35.24], [-12.16, 7.36, 34.88], [-9.79, 4.63, 33.11], [-12.84, 5.14, 32.95], [-9.23, 6.38, 44.68], [-9.55, 4.24, 44.46], [-9.8, 2.02, 44.02], [-7.34, 6.73, 42.1], [-10.08, 7.45, 42.14], [-9.74, 1.96, 40.2], [-9.47, 4.16, 39.84], [-9.2, 6.36, 39.48], [-11.62, 1.6, 37.55], [-8.88, 0.91, 37.6], [-9.22, 6.4, 35.69], [-9.49, 4.19, 35.33], [-9.74, 1.98, 35.0], [-7.36, 6.77, 33.16], [-10.03, 7.58, 33.02], [-14.12, 2.02, 44.68], [-14.44, 7.5, 44.46], [-14.69, 5.28, 44.02], [-12.23, 2.37, 42.1], [-14.97, 3.1, 42.14], [-14.63, 5.23, 40.2], [-14.36, 7.43, 39.84], [-14.09, 2.0, 39.48], [-16.52, 4.87, 37.58], [-13.76, 4.14, 37.57], [-14.07, 1.97, 35.62], [-14.36, 7.39, 35.34], [-14.66, 5.17, 35.04], [-12.11, 2.29, 32.92], [-15.03, 3.04, 32.96], [-16.57, 7.47, 44.68], [-16.88, 5.33, 44.46], [-0.02, 3.11, 44.02], [-14.68, 0.2, 42.1], [-0.3, 0.92, 42.14], [-17.08, 3.05, 40.2], [-16.8, 5.25, 39.84], [-16.53, 7.45, 39.48], [-1.85, 2.71, 37.56], [-16.21, 1.97, 37.57], [-16.55, 7.42, 35.64], [-16.84, 5.22, 35.3], [-17.09, 3.0, 34.98], [-14.64, 0.07, 33.2], [-0.24, 0.84, 32.92]], "relaxed_positions_A": [[-8.56, 5.47, 6.52], [-6.82, 7.57, 6.55], [-10.3, 7.57, 6.55], [-11.41, 2.43, 6.8], [-11.41, 6.14, 8.76], [-8.56, 1.05, 8.69], [-7.43, 3.79, 8.64], [-9.68, 3.79, 8.64], [-11.41, 2.62, 10.75], [-6.85, 0.0, 10.9], [-10.26, 0.0, 10.9], [-8.56, 5.18, 11.06], [-8.56, 1.36, 12.94], [-6.85, 3.81, 13.1], [-10.26, 3.81, 13.1], [-11.41, 6.45, 13.27], [-11.41, 2.35, 15.3], [-8.56, 4.9, 15.3], [-7.44, 7.63, 15.3], [-9.67, 7.63, 15.3], [-11.41, 6.45, 17.34], [-6.85, 3.81, 17.5], [-10.26, 3.81, 17.5], [-8.56, 1.36, 17.66], [-8.56, 5.18, 19.55], [-6.85, 7.63, 19.71], [-10.26, 7.63, 19.71], [-11.41, 2.64, 19.87], [-11.41, 6.16, 21.91], [-8.56, 1.09, 21.91], [-7.44, 3.81, 21.91], [-9.67, 3.81, 21.91], [-11.41, 2.64, 23.94], [-6.85, 0.0, 24.11], [-10.26, 0.0, 24.11], [-8.56, 5.18, 24.27], [-8.54, 1.35, 26.17], [-6.86, 3.76, 26.48], [-10.25, 3.8, 26.33], [-11.39, 6.43, 26.43], [-11.45, 2.33, 28.48], [-8.66, 4.92, 28.7], [-7.44, 7.56, 28.56], [-9.7, 7.58, 28.43], [-11.56, 6.61, 30.52], [-7.49, 4.41, 31.91], [-10.54, 3.73, 30.77], [-8.77, 1.44, 30.63], [-2.85, 5.47, 6.52], [-1.11, 7.57, 6.55], [-4.6, 7.57, 6.55], [-5.7, 2.43, 6.8], [-5.71, 6.14, 8.76], [-2.85, 1.05, 8.69], [-1.73, 3.79, 8.64], [-3.98, 3.79, 8.64], [-5.7, 2.62, 10.75], [-1.15, 0.0, 10.9], [-4.56, 0.0, 10.9], [-2.85, 5.18, 11.06], [-2.85, 1.36, 12.94], [-1.15, 3.81, 13.1], [-4.56, 3.81, 13.1], [-5.7, 6.45, 13.27], [-5.7, 2.35, 15.3], [-2.85, 4.9, 15.3], [-1.73, 7.63, 15.3], [-3.97, 7.63, 15.3], [-5.7, 6.45, 17.34], [-1.15, 3.81, 17.5], [-4.56, 3.81, 17.5], [-2.85, 1.36, 17.66], [-2.85, 5.18, 19.55], [-1.15, 7.63, 19.71], [-4.56, 7.63, 19.71], [-5.7, 2.64, 19.87], [-5.7, 6.16, 21.91], [-2.85, 1.09, 21.91], [-1.73, 3.81, 21.91], [-3.97, 3.81, 21.91], [-5.7, 2.64, 23.94], [-1.15, 0.0, 24.11], [-4.56, 0.0, 24.11], [-2.85, 5.18, 24.27], [-2.88, 1.35, 26.1], [-1.16, 3.8, 26.29], [-4.57, 3.75, 26.4], [-5.73, 6.4, 26.49], [-5.62, 2.22, 28.7], [-2.8, 4.79, 28.59], [-1.73, 7.59, 28.29], [-3.94, 7.49, 28.46], [-5.41, 6.19, 30.58], [-0.98, 3.77, 30.74], [-4.27, 3.3, 31.01], [-2.54, 1.16, 30.69], [-14.26, 5.47, 6.52], [-12.52, 7.57, 6.55], [-16.01, 7.57, 6.55], [-17.11, 2.43, 6.8], [-0.0, 6.14, 8.76], [-14.26, 1.05, 8.69], [-13.13, 3.79, 8.64], [-15.39, 3.79, 8.64], [-17.11, 2.62, 10.75], [-12.56, 0.0, 10.9], [-15.96, 0.0, 10.9], [-14.26, 5.18, 11.06], [-14.26, 1.36, 12.94], [-12.56, 3.81, 13.1], [-15.96, 3.81, 13.1], [0.0, 6.45, 13.27], [0.0, 2.35, 15.3], [-14.26, 4.9, 15.3], [-13.14, 7.63, 15.3], [-15.38, 7.63, 15.3], [0.0, 6.45, 17.34], [-12.56, 3.81, 17.5], [-15.96, 3.81, 17.5], [-14.26, 1.36, 17.66], [-14.26, 5.18, 19.55], [-12.56, 7.63, 19.71], [-15.96, 7.63, 19.71], [0.0, 2.64, 19.87], [0.0, 6.16, 21.91], [-14.26, 1.09, 21.91], [-13.14, 3.81, 21.91], [-15.38, 3.81, 21.91], [0.0, 2.64, 23.94], [-12.56, 0.0, 24.11], [-15.96, 0.0, 24.11], [-14.26, 5.18, 24.27], [-14.25, 1.4, 26.04], [-12.55, 3.82, 26.31], [-15.97, 3.81, 26.29], [-17.12, 6.41, 26.37], [-0.02, 2.38, 28.44], [-14.27, 4.97, 28.45], [-13.16, 0.0, 28.33], [-15.39, 0.03, 28.26], [-17.11, 6.52, 30.19], [-12.76, 3.94, 30.8], [-15.89, 4.06, 30.8], [-14.41, 1.61, 30.36], [-1.89, 5.3, 44.71], [-2.21, 3.16, 44.48], [-2.46, 0.94, 44.04], [-0.01, 5.66, 42.12], [-2.74, 6.38, 42.17], [-2.4, 0.89, 40.23], [-2.13, 3.09, 39.87], [-1.86, 5.29, 39.51], [-4.27, 0.56, 37.58], [-1.56, 7.45, 37.58], [-1.86, 5.3, 35.62], [-2.14, 3.1, 35.3], [-2.39, 0.91, 34.92], [-17.0, 5.43, 33.08], [-2.7, 6.5, 32.91], [-4.34, 3.12, 44.71], [-4.66, 0.99, 44.48], [-4.91, 6.39, 44.04], [-2.45, 3.48, 42.12], [-5.19, 4.2, 42.17], [-4.85, 6.34, 40.23], [-4.58, 0.91, 39.87], [-4.31, 3.11, 39.51], [-6.71, 5.99, 37.59], [-3.98, 5.28, 37.57], [-4.31, 3.14, 35.61], [-4.57, 0.94, 35.31], [-4.81, 6.34, 34.93], [-2.38, 3.53, 33.04], [-5.21, 4.25, 33.01], [-6.78, 0.95, 44.71], [-7.1, 6.43, 44.48], [-7.35, 4.21, 44.04], [-4.89, 1.3, 42.12], [-7.63, 2.02, 42.17], [-7.29, 4.16, 40.23], [-7.02, 6.36, 39.87], [-6.75, 0.93, 39.51], [-9.17, 3.8, 37.6], [-6.43, 3.11, 37.59], [-6.74, 0.94, 35.71], [-7.02, 6.38, 35.36], [-7.29, 4.18, 34.95], [-4.9, 1.3, 33.08], [-7.59, 2.04, 33.17], [-11.67, 4.21, 44.71], [-11.99, 2.07, 44.48], [-12.24, 7.48, 44.04], [-9.78, 4.57, 42.12], [-12.52, 5.29, 42.17], [-12.18, 7.43, 40.23], [-11.91, 2.0, 39.87], [-11.64, 4.2, 39.51], [-14.06, 7.05, 37.61], [-11.35, 6.35, 37.59], [-11.65, 4.17, 35.64], [-11.92, 1.98, 35.28], [-12.16, 7.37, 34.93], [-9.78, 4.62, 33.13], [-12.72, 5.19, 33.01], [-9.23, 6.39, 44.71], [-9.55, 4.25, 44.48], [-9.8, 2.03, 44.04], [-7.34, 6.75, 42.12], [-10.08, 7.47, 42.17], [-9.74, 1.98, 40.23], [-9.47, 4.18, 39.87], [-9.2, 6.38, 39.51], [-11.61, 1.62, 37.59], [-8.89, 0.93, 37.62], [-9.2, 6.4, 35.71], [-9.47, 4.2, 35.37], [-9.73, 1.98, 35.0], [-7.35, 6.8, 33.18], [-10.05, 7.53, 33.05], [-14.12, 2.03, 44.71], [-14.44, 7.52, 44.48], [-14.69, 5.3, 44.04], [-12.23, 2.39, 42.12], [-14.97, 3.11, 42.17], [-14.63, 5.25, 40.23], [-14.36, 7.45, 39.87], [-14.09, 2.02, 39.51], [-16.52, 4.89, 37.61], [-13.76, 4.16, 37.6], [-14.06, 1.99, 35.65], [-14.36, 7.41, 35.38], [-14.64, 5.17, 35.05], [-12.15, 2.3, 32.95], [-15.09, 3.01, 32.98], [-16.56, 7.48, 44.71], [-16.88, 5.34, 44.48], [-0.02, 3.12, 44.04], [-14.67, 0.21, 42.12], [-0.3, 0.93, 42.17], [-17.07, 3.07, 40.23], [-16.8, 5.27, 39.87], [-16.53, 7.47, 39.51], [-1.85, 2.72, 37.59], [-16.22, 1.99, 37.6], [-16.54, 7.44, 35.67], [-16.81, 5.24, 35.33], [-17.08, 3.01, 35.02], [-14.62, 0.08, 33.2], [-0.2, 0.88, 32.95]], "largest_force_eV_per_A": 0.027}, "notes_on_the_results": {"warnings": ["Alone, the slab of CaP has states deep in its gap, as a face that isn't fully reconstructed does. Its bare levels, the dipole and the work may therefore be far from a real surface's, and so may the line-up where the crystals hardly bond.", "The Fermi level has reached r²SCAN's own conduction band, whose carriers hold it back, so the barriers are less sure. The edges are read just behind the relaxed atoms.", "The joined cell has rearranged, moving an atom of P in CaP by 1.5 Å, and another search could end elsewhere.", "The crystals have begun to react or mix, and the values include that. These atoms have lost at least half of their shortest bonds to their own crystal, and are bonded to the other: 2 P of CaP (from P to Al)."]}, "run_times": ["structure search with the learned potential PET-MAD and D3 (249 atoms): 459 s on 16 vCPUs (AMD EPYC).", "r²SCAN+rVV10 potentials and edges of a bulk crystal in our DFT code (12 atoms): 6 s on 16 vCPUs (AMD EPYC).", "HSE06 band edges of a bulk crystal in our DFT code (12 atoms): 13 s on 16 vCPUs (AMD EPYC).", "r²SCAN+rVV10 relaxation of a slab in our DFT code, 5 runs (105 to 249 atoms): 75 to 1,305 s each on 16 vCPUs (AMD EPYC, Intel Xeon).", "r²SCAN+rVV10 single point of a slab in our DFT code, 2 runs (249 atoms): 289 to 364 s each on 60 vCPUs (Intel Xeon).", "r²SCAN+rVV10 single point of a slab in our DFT code, 3 runs (105 to 144 atoms): 94 to 143 s each on 16 vCPUs (AMD EPYC)."]}